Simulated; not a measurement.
{"material": "I4/mcm KN₃(001) on Fm-3m PbSe(100)", "family": "junctions of semiconductors and insulators", "design": {"substrate": "PbSe", "film": "KN3", "fit": 1}, "method": "One abrupt interface between two stoichiometric slabs in vacuum, at 0 K, with the film strained to the substrate. Indices are on the axes of each space group's standard setting. Each crystal was relaxed beforehand in r²SCAN+rVV10 in VASP. The learned potential PET-MAD ranked its faces and endings, and with D3 chose the arrangement, and but for magnetic metals and some other magnets set the film's thinning and inner displacements and each slab's far face, which DFT holds as they are. r²SCAN+rVV10 in our DFT code (PAW, 480 eV, dipole correction) relaxed up to 6 Å on each side of the interface, and the same atoms of each slab alone, for up to three pairs of endings. The values are those of the pair with the highest work of separation less the cost of its two cuts, which is the potential's less what the bare slabs gain in DFT. Band edges are those of the unstrained bulk crystals in HSE06, plus any spin–orbit shift, lined up by the atoms' potentials in each slab's middle, and followed to the interface along any field there. The spin–orbit shifts of PbSe are HSE06's own, on that build. They're how far the whole zone's edges move, against the mean potential, when the coupling is turned on.", "check_against_measurements": {"summary": "The valence offsets were compared with published measurements on 103 pairs, whatever face was measured, and the conduction offsets on 40, many of them derived from measured gaps. They were 0.91 and 0.93 eV off (root mean square). Half of the valence offsets were within 0.38 eV, but 19 missed by over 1 eV, and the worst by 3.9 eV. Sorted afterwards, those with a face that is said to be made neutral by a partly filled plane, or with a warning of a field, did no better than predicting no change, and those with a gap of over 6 eV were about 1.2 eV off. The work and the dipole are unchecked. About a fifth of the library was added after this comparison: most of its magnets, ordered alloys and semimetals, every crystal of over 24 atoms, and those with Pr, Nd or a noble gas.", "properties": {"valence offset": {"bar": "missed, with a mean error in a change of 0.92 eV, against a bar of 0.35 and 1.76 for predicting no change", "least_change_taken_as_resolved": "0.95 eV"}, "conduction offset": {"bar": "missed, with a mean error in a change of 0.70 eV, against a bar of 0.35 and 1.42 for predicting no change", "least_change_taken_as_resolved": "0.95 eV"}}}, "known_limit": "Our DFT code often warns that a k-mesh, which is shifted off Γ, lacks the crystal's symmetry. For 107 bulk crystals with that warning, the HSE06 gaps were within 0.1 eV of VASP's. Its effect on the slabs is untested.", "warnings": ["Nothing tests how far the two crystals would react in time, or whether this interface could be grown. Other faces, endings or oxygen contents can give very different values."], "caution": "Some of these results are doubtful; see the notes after them.", "substrate": {"formula": "PbSe", "space_group": "Fm-3m", "lattice_lengths_A": [6.145, 6.145, 6.145], "face": "(100)", "cells_in_the_ending": 1, "outer_planes_before_relaxing": "PbSe, PbSe at 3.1 Å", "on_the_relaxed_bare_face": "each element's outermost atom lies at a depth of 0.0 Å for Se and 0.1 Å for Pb", "hse06_gap_eV": 0.15, "r2scan_rvv10_gap_without_spin_orbit_coupling_eV": 0.57, "spin_orbit_coupling_included": true, "bare_ionisation_energy_eV": 4.52, "bare_electron_affinity_eV": 4.36}, "film": {"formula": "KN3", "space_group": "I4/mcm", "lattice_lengths_A": [6.058, 6.058, 6.907], "face": "(001)", "cells_in_the_ending": 1, "outer_planes_before_relaxing": "N₃, K₂ at 1.7 Å (the cut goes through a plane of N₆, and leaves it partly filled, with N₃)", "on_the_relaxed_bare_face": "each element's outermost atom lies at a depth of 0.0 Å for N and 1.3 Å for K", "note": "The lattice lengths are the unstrained crystal's, and the bare levels the strained film's.", "hse06_gap_eV": 5.52, "r2scan_rvv10_gap_without_spin_orbit_coupling_eV": 4.62, "spin_orbit_coupling_included": false, "bare_ionisation_energy_eV": 6.74, "bare_electron_affinity_eV": 1.22}, "fit": "1 cell of KN₃(001) on 2 of PbSe(100), with [100] along [001], in 37.8 Å² and 80 atoms; the film is strained by +1.4% and +1.4% in the plane and −0.9% along its normal", "values": {"valence_offset_eV": -2.51, "conduction_offset_eV": 2.86, "work_of_separation_J_per_m2": 0.36, "shortest_distance_across_A": 2.89, "interface_dipole_eV": -0.29, "alignment": "straddling (type I), with the lower conduction edge in PbSe and the higher valence edge in PbSe"}, "standard_errors": {}, "definitions": {"valence_offset_eV": "The film's valence edge less the substrate's.", "conduction_offset_eV": "The film's conduction edge less the substrate's.", "work_of_separation_J_per_m2": "The energy to part the interface into two relaxed slabs, with the film still strained.", "shortest_distance_across_A": "The shortest distance between an atom of the substrate and one of the film.", "interface_dipole_eV": "How far joining raises the film's levels against the substrate's, from where a common vacuum level puts them."}, "search": ["the learned potential PET-MAD, with D3's dispersion, relaxed 32 placings, and has a work of separation of 0.40 J/m² for this one", "PbSe ends, before relaxing and in one cell of its face, in PbSe, PbSe at 3.1 Å", "KN₃ ends, before relaxing and in one cell of its face, in N₃, K₂ at 1.7 Å (the cut goes through a plane of N₆, and leaves it partly filled, with N₃)"], "other_endings": [], "bonding": "shortest distance across 2.89 Å (N–Pb, the film's atom first); contacts within 1.17 times their covalent radii and 0.7 Å of both atoms' shortest: none", "structure": {"cell_A": [[4.345, 4.345, 0.0], [-4.345, 4.345, 0.0], [0.0, 0.0, 57.6]], "symbols": "Pb Se Pb Se Pb Se Pb Se Pb Se Pb Se Pb Se Pb Se Pb Se Pb Se Pb Se Pb Se Pb Se Pb Se Pb Se Pb Se N N N K K N N N N N N K K N N N N N N K K N N N N N N K K N N N N N N K K N N N N N N K K N N N", "substrate_atoms": 32, "positions_from_the_learned_potential_A": [[2.17, 2.17, 6.79], [-0.0, 8.68, 6.77], [4.34, 4.34, 9.67], [2.17, 2.17, 9.68], [2.17, 2.17, 12.88], [0.0, 0.0, 12.88], [0.0, 0.0, 15.95], [2.17, 2.17, 15.95], [2.17, 2.17, 19.03], [0.0, 0.0, 19.03], [0.0, 0.0, 22.1], [2.17, 2.17, 22.1], [-2.18, 6.51, 25.31], [4.33, 4.35, 25.21], [4.3, 4.35, 28.18], [-2.17, 6.48, 28.24], [2.17, 6.52, 6.79], [-0.0, 4.34, 6.77], [-0.0, 4.34, 9.67], [2.17, 6.51, 9.68], [-2.17, 2.17, 12.88], [0.0, 4.35, 12.88], [0.0, 4.35, 15.95], [-2.17, 2.17, 15.95], [-2.17, 2.17, 19.03], [0.0, 4.35, 19.03], [0.0, 4.35, 22.1], [-2.17, 2.17, 22.1], [-2.18, 2.2, 25.31], [0.01, 4.35, 25.21], [0.04, 4.35, 28.18], [-2.18, 2.22, 28.24], [-2.14, 4.38, 50.81], [-2.16, 5.55, 50.83], [-2.13, 3.2, 50.8], [0.03, 2.19, 49.42], [0.02, 6.54, 49.45], [2.2, 4.36, 47.64], [-2.15, 4.36, 47.73], [2.18, 5.53, 47.65], [2.22, 3.18, 47.65], [-3.32, 4.35, 47.73], [-0.97, 4.38, 47.73], [0.03, 6.54, 45.94], [0.02, 2.19, 45.97], [-2.15, 4.36, 44.22], [2.2, 4.36, 44.21], [-2.31, 5.53, 44.22], [-1.98, 3.19, 44.21], [1.03, 4.2, 44.22], [3.37, 4.52, 44.21], [0.03, 2.19, 42.47], [0.02, 6.53, 42.54], [2.2, 4.36, 40.79], [-2.14, 4.36, 40.79], [2.04, 5.53, 40.79], [2.36, 3.19, 40.79], [-3.31, 4.2, 40.79], [-0.97, 4.52, 40.79], [0.03, 6.53, 39.05], [0.02, 2.19, 39.12], [-2.15, 4.36, 37.37], [2.2, 4.36, 37.37], [-2.31, 5.53, 37.37], [-1.98, 3.19, 37.37], [1.03, 4.2, 37.37], [3.37, 4.52, 37.37], [0.03, 2.19, 35.64], [0.03, 6.53, 35.68], [2.2, 4.35, 33.86], [-2.14, 4.36, 33.89], [2.19, 5.53, 33.86], [2.21, 3.18, 33.86], [-3.32, 4.34, 33.88], [-0.97, 4.38, 33.89], [0.02, 6.53, 32.19], [0.02, 2.18, 32.21], [2.17, 4.35, 30.82], [1.0, 4.35, 30.81], [3.35, 4.36, 30.82]], "relaxed_positions_A": [[2.17, 2.17, 6.79], [-0.0, 8.68, 6.77], [4.34, 4.34, 9.67], [2.17, 2.17, 9.68], [2.17, 2.17, 12.88], [0.0, 0.0, 12.88], [0.0, 0.0, 15.95], [2.17, 2.17, 15.95], [2.17, 2.17, 19.03], [0.0, 0.0, 19.03], [0.0, 0.0, 22.1], [2.17, 2.17, 22.1], [-2.17, 6.5, 25.25], [4.33, 4.35, 25.19], [4.3, 4.35, 28.14], [-2.17, 6.47, 28.27], [2.17, 6.52, 6.79], [-0.0, 4.34, 6.77], [-0.0, 4.34, 9.67], [2.17, 6.51, 9.68], [-2.17, 2.17, 12.88], [0.0, 4.35, 12.88], [0.0, 4.35, 15.95], [-2.17, 2.17, 15.95], [-2.17, 2.17, 19.03], [0.0, 4.35, 19.03], [0.0, 4.35, 22.1], [-2.17, 2.17, 22.1], [-2.17, 2.2, 25.25], [0.02, 4.35, 25.2], [0.05, 4.35, 28.14], [-2.17, 2.22, 28.27], [-2.15, 4.37, 50.74], [-2.16, 5.55, 50.76], [-2.13, 3.19, 50.73], [0.03, 2.18, 49.35], [0.02, 6.53, 49.38], [2.2, 4.35, 47.57], [-2.15, 4.36, 47.66], [2.18, 5.53, 47.58], [2.22, 3.18, 47.58], [-3.32, 4.34, 47.66], [-0.97, 4.37, 47.66], [0.03, 6.53, 45.87], [0.02, 2.19, 45.9], [-2.15, 4.35, 44.15], [2.2, 4.36, 44.14], [-2.31, 5.52, 44.15], [-1.99, 3.18, 44.14], [1.03, 4.19, 44.15], [3.37, 4.52, 44.14], [0.03, 2.18, 42.4], [0.02, 6.53, 42.47], [2.2, 4.35, 40.72], [-2.15, 4.36, 40.72], [2.03, 5.52, 40.72], [2.36, 3.18, 40.72], [-3.31, 4.19, 40.72], [-0.98, 4.52, 40.72], [0.03, 6.53, 38.98], [0.02, 2.18, 39.05], [-2.15, 4.35, 37.3], [2.2, 4.36, 37.3], [-2.31, 5.52, 37.3], [-1.99, 3.18, 37.3], [1.03, 4.19, 37.3], [3.37, 4.52, 37.3], [0.03, 2.18, 35.56], [0.03, 6.53, 35.6], [2.2, 4.35, 33.89], [-2.15, 4.36, 33.89], [2.18, 5.53, 33.88], [2.21, 3.18, 33.88], [-3.32, 4.34, 33.88], [-0.97, 4.37, 33.89], [0.02, 6.53, 32.12], [0.02, 2.18, 32.13], [2.18, 4.35, 30.88], [1.01, 4.35, 30.87], [3.36, 4.36, 30.87]], "largest_force_eV_per_A": 0.029}, "notes_on_the_results": {"warnings": ["Spin–orbit coupling may close or invert PbSe's gap, so its edges may be out by a few tenths of an eV.", "KN₃'s bare levels, and so the dipole, are those of its partly filled plane, and may be far from a real surface's. So may the line-up, where the crystals hardly bond.", "The comparison with measurements had no search of the whole zone, and took every spin–orbit shift from r²SCAN, so it doesn't test how the edges of PbSe are found here."]}, "run_times": ["structure search with the learned potential PET-MAD and D3 (80 atoms): 150 s on 16 vCPUs (AMD EPYC).", "r²SCAN+rVV10 potentials and edges of a bulk crystal in our DFT code, 2 runs (2 to 8 atoms): 4 s each on 16 vCPUs (AMD EPYC).", "HSE06 band edges of a bulk crystal in our DFT code, 2 runs (2 to 8 atoms): 6 to 11 s each on 16 vCPUs (AMD EPYC).", "r²SCAN+rVV10 relaxation of a slab in our DFT code, 3 runs (32 to 80 atoms): 60 to 241 s each on 16 vCPUs (AMD EPYC, Intel Xeon).", "r²SCAN+rVV10 single point of a slab in our DFT code, 3 runs (32 to 80 atoms): 15 to 72 s each on 16 vCPUs (AMD EPYC).", "HSE06 band edges of PbSe, at listed points and over the zone, in our DFT code (2 atoms): 9 s on 16 vCPUs (Intel Xeon).", "HSE06 band edges of PbSe over the zone, without and with spin–orbit coupling, each started from r²SCAN, in our DFT code (2 atoms): 41 s on 16 vCPUs (Intel Xeon).", "HSE06 band edges of KN₃, at listed points and over the zone, in our DFT code (8 atoms): 11 s on 16 vCPUs (AMD EPYC)."]}